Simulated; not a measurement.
{"property": "ideal tensile strength", "host": "AlP", "host_structure": "zinc-blende", "load": "tension along [1 1 1]", "series": ["Ideal strengths of zinc-blende AlP", "The ideal strength of zinc-blende crystals in tension along [1 1 1]"], "definition": "The crystal is stretched along [1 1 1], which is z, with its atoms and the other five stresses relaxed. The x axis is along [1 -1 0]. The ideal strength is the first peak of the true stress against the engineering strain, along a path that keeps the cell's periodicity and the symmetry that the load leaves. It is an upper bound for a crystal with no defects, and real ones usually fail far below it.", "method": "r²SCAN, PBEsol and RPBE each relaxed the crystal and followed its own path, in VASP 6.6.1 (a patched build), in a cell of 2 atoms with 5,832 k-points and Gaussian smearing of 0.1 eV. All values are from plane waves to 600 eV and the PAW datasets Al and P_h. Stresses were corrected for the basis's Pulay stress. An optimiser of ours relaxed whatever the load's symmetry leaves free, until what was left should change the stress by about 1% or 0.02 GPa, though a point, even the peak, can be some 6% high where the crystal is about to give way. The highest point was then nudged, within that symmetry, and relaxed again more tightly. A fall of under 2% or 0.03 GPa isn't counted as a peak. The peak is the highest calculated point, so its strain can be off by half a step, and its stress can be about 2% low. HSE06 is a single point at r²SCAN's peak, on 125 k-points. Its stress is the slope of its energy along that path, with r²SCAN's change to the finer mesh added, so it only estimates its own peak. The runs had no spin. r²SCAN's path was tested near its highest stress, and further back if it was unstable there. The test took the phonons by finite displacements (Phonopy), at the 16 wavevectors of a supercell of 32 atoms with 54 k-points, and long waves in every direction from the elastic constants under that stress. It misses instabilities at other wavevectors, and any that has healed by that strain. Wavevectors are in the conventional cell's reciprocal vectors. Gaps are those on the k-mesh. There is no spin–orbit coupling, zero-point motion or temperature.", "known_errors": "On the cases calculated so far, the main method missed its check against published measurements, most of them taken from abstracts or at second hand: the limit in tension should be at least the strength of the best whiskers, nanowires and sheets, and was 2.4 times that at the median of 31 axes. But it was over 10% below in 5, mostly fcc metals along [1 1 0], whose measurements are themselves doubtful. Over all, the order was right in 84% of the pairs whose measurements differ by over 30%. In a sample of cases, a finer k-mesh with less smearing moved most peaks by under 1%, but several metals' by up to 7%. Where a curve pauses, the mesh can also decide whether that pause counts as the first peak, and so change the value severalfold. Single points in a second code, our DFT code, on the same structures gave most peak stresses within 2%, and all over 1 GPa within 6%. Where PBEsol's peak was estimated in the same way as HSE06's, as a test, it missed that functional's own by 1% at the median, but by over 10% in a few cases.", "peak_stress_GPa": {"r2SCAN": 18.3, "PBEsol": 17.7, "RPBE": 15.4, "HSE06": 18.4}, "agreement": "The methods span 3 GPa, or 17% of their mean size.", "strain_at_the_peak_percent": {"r2SCAN": 17.5, "PBEsol": 17.5, "RPBE": 16.4}, "how_the_path_ends": {"r2SCAN, PBEsol and RPBE": "The stress passes through a smooth peak."}, "earlier_instability": "In r²SCAN no tested phonon or long wave is clearly unstable at a strain of 15.0%, where the stress is 98% of its highest.", "peak_stress_over_modulus_under_this_load_r2SCAN": 0.113, "unstrained_crystal": {"space_group": "F-43m (216)", "conventional_cell_to_which_the_indices_refer": {"r2SCAN": {"a_ang": 5.474}, "PBEsol": {"a_ang": 5.472}, "RPBE": {"a_ang": 5.54}}, "modulus_under_this_load_from_the_elastic_constants_r2SCAN_GPa": 162, "the_same_from_a_parabola_through_the_path's_first_three_points_r2SCAN_GPa": 163, "structure_r2SCAN": {"cell_ang": [[-1.935, -1.117, 3.16], [1.935, -1.117, 3.16], [0.0, 2.235, 3.16]], "atoms_ang": ["Al 0.000 0.000 0.000", "P 0.000 0.000 2.370"]}}, "path_r2SCAN": {"columns": ["strain_percent", "stress_GPa", "energy_meV_per_atom", "volume_change_percent", "strain_along_x_percent", "strain_along_y_percent", "the_Al–P_bond_that_stretches_most_ang", "gap_eV"], "rows": ["0.0 | 0.0 | 0.0 | 0.0 | 0.0 | 0.0 | 2.37 | 1.92", "1.0 | 1.62 | 1.1 | 0.6 | -0.2 | -0.2 | 2.384 | 1.9", "2.5 | 4.0 | 6.5 | 1.5 | -0.5 | -0.5 | 2.405 | 1.84", "5.0 | 7.79 | 25.2 | 3.1 | -0.9 | -0.9 | 2.445 | 1.73", "7.5 | 11.3 | 55.2 | 4.8 | -1.3 | -1.3 | 2.492 | 1.62", "10.0 | 14.2 | 95.1 | 6.7 | -1.5 | -1.5 | 2.547 | 1.51", "12.5 | 16.5 | 142.9 | 8.6 | -1.7 | -1.7 | 2.612 | 1.45", "15.0 | 18.0 | 196.4 | 10.8 | -1.8 | -1.8 | 2.688 | 1.41", "17.5 | 18.3 | 252.6 | 13.1 | -1.9 | -1.9 | 2.779 | 1.18", "20.0 | 17.7 | 308.3 | 15.7 | -1.8 | -1.8 | 2.884 | 1.06"]}, "tests_of_stability_r2SCAN": {"columns": ["strain_percent", "lowest_phonon", "stiffness_of_the_softest_long_wave_GPa"], "rows": ["15.0 | 3.83 THz at q = (0, 0.5, -0.5) | 24.0"]}, "path_PBEsol_strain_percent_and_stress_GPa": "0.0 0.0; 1.0 1.46; 2.5 3.62; 5.0 7.11; 7.5 10.4; 10.0 13.2; 12.5 15.5; 15.0 17.1; 17.5 17.7; 20.0 17.5; 22.5 16.2", "path_RPBE_strain_percent_and_stress_GPa": "0.0 -0.01; 1.0 1.43; 2.5 3.54; 5.0 6.87; 7.5 9.86; 10.0 12.4; 12.5 14.2; 15.0 15.2; 16.4 15.4; 17.5 15.3; 18.8 14.9; 20.0 14.4", "at_the_highest_stress_r2SCAN": {"space_group": "R3m (160)", "stresses_xx_yy_zz_yz_xz_xy_GPa_tension_positive": [0.0, 0.0, 18.3, 0.0, 0.0, 0.0], "bonds_in_the_cell_with_their_lengths_unstrained_and_here_ang": ["1 Al–P: 2.37 to 2.78", "3 Al–P: 2.37 to 2.38"], "structure": {"cell_ang": [[-1.899, -1.096, 3.714], [1.899, -1.096, 3.714], [0.0, 2.193, 3.714]], "atoms_ang": ["Al 0.000 0.000 0.003", "P 0.000 0.000 2.782"]}}, "gaps_there_on_HSE06's_mesh_eV": {"HSE06": 1.51, "r2SCAN": 1.17}, "run_times": ["r²SCAN relaxation of the crystal, in VASP (2 atoms): 135 s on 16 vCPUs (AMD EPYC).", "r²SCAN relaxations along the path, in VASP (2 atoms): 907 s on 16 vCPUs (Intel Xeon).", "HSE06 single point at the peak, in VASP (2 atoms): 60 s on 32 vCPUs (AMD EPYC).", "r²SCAN single point at the peak, in VASP (2 atoms): 11 s on 16 vCPUs (AMD EPYC).", "r²SCAN phonons and stiffness of the unstrained crystal, in VASP (32 atoms): 1,098 s on 32 vCPUs (AMD EPYC).", "r²SCAN phonons and stiffness of the strained crystal, in VASP (32 atoms): 1,399 s on 32 vCPUs (AMD EPYC).", "PBEsol relaxation of the crystal, in VASP (2 atoms): 14 s on 16 vCPUs (Intel Xeon).", "PBEsol relaxations along the path, in VASP (2 atoms): 214 s on 16 vCPUs (Intel Xeon).", "RPBE relaxation of the crystal, in VASP (2 atoms): 14 s on 16 vCPUs (Intel Xeon).", "RPBE relaxations along the path, in VASP (2 atoms): 354 s on 16 vCPUs (AMD EPYC)."]}